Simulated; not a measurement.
{"series": "Adsorption of fluorinating gases on β-Si₃N₄(0001) with 6.0 OH and 6.0 NH per nm²", "what_changes": "the gas", "about": "These values are gathered from the members' own records, and the series may have further members that aren't given here. A pair of members is compared in the methods that have both. The methods disagree on it if two put it in opposite orders, each by more than any stated margin, and it's otherwise too close to tell if one is within that margin. Signs are counted likewise. A percentage is null where the mean size is within the margin. Agreement between methods doesn't show that they're right.", "quantities": [{"quantity": "adsorption energy, in eV", "methods_and_checks": ["Plane-wave PAW DFT, with one adsorbate in a periodic slab's cell. A learned potential proposed the poses, r²SCAN+rVV10 relaxed the best, and the other functionals took its lowest structure, which they relaxed again on metals and left as it was elsewhere, so another form may be lower in them. Each value is for the lowest structure found in which the adsorbate stays whole, counted from the clean slab and the free adsorbate, and is negative for binding. A member that reacted in every start, or in effect in its lowest structure, is missing. Reactions weren't searched for and no barrier was calculated, so a member with no remark on a lower product may be only metastable too. Members can also differ in their cell, as each one's coverage shows, and unlike surfaces in their slab's thickness and in how fully they're ended."], "members": [{"member": "HF", "note": "0.7 per nm²; hydrogen-bonded; counted from a metastable form of the clean slab; its class is unchecked against measurements", "r²SCAN+rVV10": -0.58, "rev-vdW-DF2": -0.52, "RPBE-D3": -0.44, "HSE06-D3": -0.52, "ωB97M-V": -0.5}, {"member": "F2", "note": "0.7 per nm²; no bond to the surface; counted from a metastable form of the clean slab; the search also met a lower product of a reaction, at -2.52 eV in r²SCAN+rVV10; its class is unchecked against measurements", "r²SCAN+rVV10": -0.2, "rev-vdW-DF2": -0.17, "RPBE-D3": -0.12, "HSE06-D3": -0.04, "ωB97M-V": -0.09}, {"member": "NF3", "note": "0.7 per nm²; no bond to the surface; counted from a metastable form of the clean slab; its class is unchecked against measurements", "r²SCAN+rVV10": -0.3, "rev-vdW-DF2": -0.18, "RPBE-D3": -0.12, "HSE06-D3": -0.17, "ωB97M-V": -0.28}, {"member": "SF6", "note": "0.7 per nm²; no bond to the surface; counted from a metastable form of the clean slab; its class is unchecked against measurements", "r²SCAN+rVV10": -0.3, "rev-vdW-DF2": -0.19, "RPBE-D3": -0.19, "HSE06-D3": -0.24, "ωB97M-V": -0.29}, {"member": "ClF3", "note": "0.7 per nm²; Cl partly bonded to the surface's O at 2.26 Å, hydrogen-bonded; counted from a metastable form of the clean slab; the search also met a lower product of a reaction, at -1.24 eV in r²SCAN+rVV10; that product may have a partly filled band, so its energy may depend more than usual on the coverage; its class is unchecked against measurements", "r²SCAN+rVV10": -0.63, "rev-vdW-DF2": -0.61, "RPBE-D3": -0.46, "HSE06-D3": -0.43, "ωB97M-V": -0.41}, {"member": "XeF2", "note": "0.7 per nm²; hydrogen-bonded; counted from a metastable form of the clean slab; the search also met a lower product of a reaction, at -1.37 eV in r²SCAN+rVV10; that product may have a partly filled band, so its energy may depend more than usual on the coverage; its class is unchecked against measurements", "r²SCAN+rVV10": -0.5, "rev-vdW-DF2": -0.38, "RPBE-D3": -0.35, "HSE06-D3": -0.44, "ωB97M-V": -0.49}], "agreement": {"margin": 0.05, "all methods": {"on_each_member's_sign": {"agree": 5, "disagree": 0, "too_close_to_tell": 1}, "on_each_pair's_order": {"agree": 9, "disagree": 2, "too_close_to_tell": 4}}, "rev-vdW-DF2 against r²SCAN+rVV10": {"on_each_member's_sign": {"agree": 6, "disagree": 0}, "on_each_pair's_order": {"agree": 11, "disagree": 0, "too_close_to_tell": 4}, "mean_difference": 0.0767, "mean_absolute_difference_as_percent_of_the_mean_size": 18.3, "mean_absolute_difference_in_changes_between_members_as_percent_of_their_mean_size": 25.7}, "RPBE-D3 against r²SCAN+rVV10": {"on_each_member's_sign": {"agree": 6, "disagree": 0}, "on_each_pair's_order": {"agree": 12, "disagree": 0, "too_close_to_tell": 3}, "mean_difference": 0.138, "mean_absolute_difference_as_percent_of_the_mean_size": 33.1, "mean_absolute_difference_in_changes_between_members_as_percent_of_their_mean_size": 21.6}, "HSE06-D3 against r²SCAN+rVV10": {"on_each_member's_sign": {"agree": 5, "disagree": 0, "too_close_to_tell": 1}, "on_each_pair's_order": {"agree": 12, "disagree": 0, "too_close_to_tell": 3}, "mean_difference": 0.112, "mean_absolute_difference_as_percent_of_the_mean_size": 26.7, "mean_absolute_difference_in_changes_between_members_as_percent_of_their_mean_size": 33.5}, "ωB97M-V against r²SCAN+rVV10": {"on_each_member's_sign": {"agree": 6, "disagree": 0}, "on_each_pair's_order": {"agree": 11, "disagree": 1, "too_close_to_tell": 3}, "mean_difference": 0.075, "mean_absolute_difference_as_percent_of_the_mean_size": 17.9, "mean_absolute_difference_in_changes_between_members_as_percent_of_their_mean_size": 44.2}}}]}